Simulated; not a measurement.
{"reaction": "BCl3 + SiH4 → BCl2SiH3 + HCl", "what": "Silylation in the gas: the SiH3 of SiH4 takes the place of Cl on B, and that leaves with its H.", "about": "One reaction of two uncharged molecules in the gas. The first is a precursor for atomic layer or chemical vapour deposition, a fragment of one or the product of its earlier exchanges, and the other a co-reactant, etchant, by-product or radical that it may meet. Such reactions run where doses overlap, and are only analogues of those on a surface. The reaction was listed by rule, so the same pair may react faster in another way, and its molecules may never have been made. Each is taken as a monomer, though some, such as BH3 and many of Al's, dimerise. Formulas show which atoms are joined, and no multiple bonds.", "method": {"program": "PySCF 2.15.1, in Gaussian basis sets with density fitting. Elements beyond Kr have scalar-relativistic core potentials, and lighter ones no relativity.", "search": "The learned potential OrbMol-v2 searched each molecule's shapes, conformers and spins. It sought the path from random guesses with the bonds half made, and by drawing the free molecules together, and followed each saddle down on both sides. Isomers of one complex are taken to interconvert freely.", "structures": "The lowest few forms of each molecule and the lowest path's saddles were relaxed in ωB97X-D3(BJ), in def2-TZVP with def2-SVP on C and H. So were that path's intermediates, and the reactants' complex and the deepest one where the potential binds them by over 34 kJ/mol, in one whole spin. That functional also gave the harmonic vibrations (by finite differences), the dipoles, the Mayer bond orders and the Hirshfeld charges, whose free atoms are spherical, spin-restricted Hartree–Fock ones.", "energies": "Single points on those structures in def2-TZVPD, with no counterpoise correction. ωB97M-V is the main method, and each molecule has the spin that is lowest in it. Open shells are unrestricted, and so is a singlet saddle, pair's complex or molecule with a partly filled d shell, where ωB97X-D3(BJ) finds that lower. Those states were tested for stability only in that functional, from which the others start. The d⁰ molecules of Cr, Ru and Os were tested too, unless a doubt says otherwise, but are taken as open shells only where all four functionals prefer that by 8 kJ/mol or more, since exact exchange favours it. Other singlet molecules are restricted and untested. r²SCAN has no exact exchange, and usually puts barriers too low. Spin–orbit coupling is left out, but for the levels of free O, OH and halogen atoms, which are from separate first-order PBE0 runs in our DFT code.", "CCSD(T)": "On restricted Hartree–Fock orbitals with a frozen core, in def2-TZVPP, plus MP2's change on going to def2-QZVPP. It isn't extrapolated to a complete basis. Transition metals' outer s and p shells, and the d shells of Ga to Br and In to I, are correlated in these valence bases with no counterpoise correction, which overbinds their saddles and complexes (by up to 26 kJ/mol, or 39%, in a few tests in MP2).", "thermal_terms": "Ideal gases at 1 bar, of rigid rotors with unscaled harmonic vibrations, each in one conformer. The entropy of modes under about 100 cm⁻¹ is damped by Grimme's formula. All the methods share these terms.", "rates": "Transition-state theory from the free reactants over each saddle, with Eckart's tunnelling. That is in series with their meeting, as hard spheres 5 Å across, and with the products' parting, by detailed balance with such a meeting (or for a single product, with its falling apart at kT/h). They're forward rates, in the limit of high pressure, with any complex in a steady state. An error of 10 kJ/mol changes one eightfold at 300 °C. The shared entropies' error can be tenfold too, and isn't in the spread."}, "known_errors": ["Against measurements on small molecules, ωB97M-V missed three of our five marks. Its reaction enthalpies are off by 7 kJ/mol on average (8%) in 27 cases with no transition metal, which passed, and by 20 (24%) in 14 with one, which missed. Its 16 rates of abstraction are off threefold on average, which passed. Its 12 other rates are off twentyfold, and their changes between like cases by 106%, which missed. The worst are its only two of transition metals: Ti(NMe2)4 with NH3 is ten million times too slow, for no known reason, and Fe(CO)4 with H2, which changes spin, 20,000 times too fast. Its 20 activation energies are off by 7 kJ/mol (42%), which missed. In that order CCSD(T), which lacks that Ti case, is off by 6%, 16%, elevenfold, eightfold and 21%. Four more cases have no calculated rate. Nearly all the rates are of silanes and germanes, and none is of Mo, W, Ru, Rh or Ir, nor of an exchange between centres, a silylation, an addition to an oxo or a transfer of O.", "In 47 random cases with a rate, most of them small, a separate search from other random starts gave one over ten times higher in 1 (2%), by 300,000 times, and over ten times lower in 2.", "DFT refines only the potential's lowest saddle for a stage, unless that fails. "], "molecules": {"BCl3": {"spin": "singlet", "reacting_bonds": ["B–Cl 1.74 Å, order 1.33"], "charges_e": ["B +0.16"], "dipole_D": 0.0, "symmetry_number": 6}, "SiH4": {"spin": "singlet", "reacting_bonds": ["H–Si 1.48 Å, order 0.96"], "dipole_D": 0.0, "symmetry_number": 12}, "BCl2SiH3": {"spin": "singlet", "reacting_bonds": ["B–Si 2.02 Å, order 0.96"], "charges_e": ["B +0.07"], "dipole_D": 0.51, "symmetry_number": 2}, "HCl": {"spin": "singlet", "reacting_bonds": ["H–Cl 1.28 Å, order 0.99"], "dipole_D": 1.26, "symmetry_number": 1}}, "reaction_enthalpy_at_298_K_kJ_mol": {"ωB97M-V": 94.2, "PW6B95-D3(BJ)": 92.4, "PBE0-D3(BJ)": 86.8, "r²SCAN-D4": 93.4, "CCSD(T)": 89.2, "range": "7.4 kJ/mol, 8% of their mean size", "signs": "agree"}, "of_which_zero_point_kJ_mol": -2.8, "reaction_entropy_at_298_K_J_mol_K": 24.0, "ωB97M-V_reaction_free_energy_at_1_bar_kJ_mol": {"100 °C": 85.5, "200 °C": 83.4, "300 °C": 81.1, "400 °C": 78.7}, "paths": [{"whole_spin": "singlet", "tries": 192, "path": "The lowest found. A lower one may exist.", "stages": [{"saddle_between": "the reactants' complex and the products' complex, by descents in DFT", "imaginary_mode_cm-1": "902i", "enthalpy_over_the_free_reactants_at_298_K_kJ_mol": {"ωB97M-V": 187.6, "PW6B95-D3(BJ)": 177.9, "PBE0-D3(BJ)": 158.9, "r²SCAN-D4": 161.2, "CCSD(T)": 188.7, "range": "29.8 kJ/mol, 17% of their mean size", "signs": "agree"}, "of_which_zero_point_kJ_mol": -1.3, "entropy_at_298_K_J_mol_K": -126.2, "parting": ["B–Cl 2.19 Å, order 0.60", "H–Si 1.94 Å, order 0.21"], "forming": ["B–Si 2.13 Å, order 0.72", "H–Cl 1.49 Å, order 0.49"], "other_bonds_between_the_two": ["B–H 1.45 Å, order 0.22"], "charge_on_the_first_reactants_atoms_e": -0.17, "structure_Å": "Cl 0.00 0.00 0.00; B 0.42 0.10 -1.71; Cl -0.64 -0.60 -2.94; Cl 0.56 2.24 -2.19; Si 2.38 -0.66 -1.99; H 1.44 1.03 -2.13; H 3.37 -0.08 -1.05; H 2.86 -0.56 -3.39; H 2.06 -2.06 -1.63"}]}], "rates": {"°C": [100, 200, 300, 400], "log10_rate_constant_cm3_per_molecule_and_s": {"ωB97M-V": [-39.0, -33.4, -29.6, -27.0], "PW6B95-D3(BJ)": [-37.7, -32.3, -28.7, -26.2], "PBE0-D3(BJ)": [-35.0, -30.2, -27.0, -24.7], "r²SCAN-D4": [-35.3, -30.5, -27.2, -24.9], "CCSD(T)": [-39.2, -33.5, -29.7, -27.1], "range": [4.2, 3.3, 2.7, 2.4]}, "ωB97M-V_log10_chance_per_collision": [-29.7, -24.1, -20.4, -17.7], "ωB97M-V_limited_at_300_°C_by": "a saddle", "ωB97M-V_tunnelling_factor_at_the_highest_saddle": [1.8, 1.4, 1.3, 1.2]}, "run_times": ["search over shapes, conformers and spins, with the learned potential OrbMol-v2, 4 runs (2 to 7 atoms): 10 to 15 s each on 4 vCPUs (AMD EPYC, Intel Xeon).", "ωB97X-D3(BJ) relaxations and vibrations, and single points in four functionals, in PySCF, 3 runs (2 to 5 atoms): 8 to 66 s each on 4 vCPUs (AMD EPYC).", "ωB97X-D3(BJ) relaxations and vibrations, and single points in four functionals, in PySCF (7 atoms): 91 s on 8 vCPUs (AMD EPYC).", "search for a reaction's path, with the learned potential OrbMol-v2, 2 runs (9 atoms): 170 to 203 s each on 16 vCPUs (AMD EPYC, Intel Xeon).", "ωB97X-D3(BJ) saddle search and vibrations, and single points in four functionals, in PySCF (9 atoms): 583 s on 8 vCPUs (AMD EPYC).", "CCSD(T) in a triple-zeta basis, and MP2 in that and a quadruple-zeta one, in PySCF, 2 runs (7 to 9 atoms): 82 to 372 s each on 8 vCPUs (AMD EPYC, Intel Xeon).", "CCSD(T) in a triple-zeta basis, and MP2 in that and a quadruple-zeta one, in PySCF, 3 runs (2 to 5 atoms): 4 to 63 s each on 4 vCPUs (AMD EPYC)."]}